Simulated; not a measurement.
{"material": "R-3c Ga₂O₃(0001) on Pnnm RuP₂(010)", "family": "junctions of semiconductors and insulators", "design": {"substrate": "RuP2", "film": "Ga2O3 R-3c", "fit": 1}, "method": "One abrupt interface between two stoichiometric slabs in vacuum, at 0 K, with the film strained to the substrate. Indices are on the axes of each space group's standard setting. Each crystal was relaxed beforehand in r²SCAN+rVV10 in VASP. The learned potential PET-MAD ranked its faces and endings, and with D3 chose the arrangement, and but for magnetic metals and some other magnets set the film's thinning and inner displacements and each slab's far face, which DFT holds as they are. r²SCAN+rVV10 in our DFT code (PAW, 480 eV, dipole correction) relaxed up to 6 Å on each side of the interface, and the same atoms of each slab alone, for up to three pairs of endings. The values are those of the pair with the highest work of separation less the cost of its two cuts, which is the potential's less what the bare slabs gain in DFT. Band edges are those of the unstrained bulk crystals in HSE06, plus any spin–orbit shift from r²SCAN in VASP, lined up by the atoms' potentials in each slab's middle, and followed to the interface along any field there.", "check_against_measurements": {"summary": "The valence offsets were compared with published measurements on 103 pairs, whatever face was measured, and the conduction offsets on 40, many of them derived from measured gaps. They were 0.91 and 0.93 eV off (root mean square). Half of the valence offsets were within 0.38 eV, but 19 missed by over 1 eV, and the worst by 3.9 eV. Sorted afterwards, those with a face that is said to be made neutral by a partly filled plane, or with a warning of a field, did no better than predicting no change, and those with a gap of over 6 eV were about 1.2 eV off. The work and the dipole are unchecked. About a fifth of the library was added after this comparison: most of its magnets, ordered alloys and semimetals, every crystal of over 24 atoms, and those with Pr, Nd or a noble gas.", "properties": {"valence offset": {"bar": "missed, with a mean error in a change of 0.92 eV, against a bar of 0.35 and 1.76 for predicting no change", "least_change_taken_as_resolved": "0.95 eV"}, "conduction offset": {"bar": "missed, with a mean error in a change of 0.70 eV, against a bar of 0.35 and 1.42 for predicting no change", "least_change_taken_as_resolved": "0.95 eV"}}}, "known_limit": "Our DFT code often warns that a k-mesh, which is shifted off Γ, lacks the crystal's symmetry. For 107 bulk crystals with that warning, the HSE06 gaps were within 0.1 eV of VASP's. Its effect on the slabs is untested.", "warnings": ["Nothing tests how far the two crystals would react in time, or whether this interface could be grown. Other faces, endings or oxygen contents can give very different values."], "caution": "Some of these results are doubtful; see the notes after them.", "substrate": {"formula": "RuP2", "space_group": "Pnnm", "lattice_lengths_A": [5.105, 5.891, 2.889], "face": "(010)", "cells_in_the_ending": 1, "outer_planes_before_relaxing": "P, Ru at 0.7 Å, P at 1.5 Å, P at 2.9 Å", "on_the_relaxed_bare_face": "each element's outermost atom lies at a depth of 0.0 Å for P and 0.9 Å for Ru", "hse06_gap_eV": 1.05, "r2scan_rvv10_gap_without_spin_orbit_coupling_eV": 0.61, "spin_orbit_coupling_included": true, "bare_ionisation_energy_eV": 6.23, "bare_electron_affinity_eV": 5.18}, "film": {"formula": "Ga2O3", "space_group": "R-3c", "lattice_lengths_A": [4.985, 4.985, 13.421], "face": "(0001)", "cells_in_the_ending": 1, "outer_planes_before_relaxing": "Ga, O₃ at 0.8 Å, Ga at 1.6 Å, Ga at 2.2 Å", "on_the_relaxed_bare_face": "each element's outermost atom lies at a depth of 0.0 Å for Ga and 0.1 Å for O", "note": "The lattice lengths are the unstrained crystal's, and the bare levels the strained film's.", "hse06_gap_eV": 4.63, "r2scan_rvv10_gap_without_spin_orbit_coupling_eV": 3.53, "spin_orbit_coupling_included": true, "bare_ionisation_energy_eV": 8.08, "bare_electron_affinity_eV": 3.45}, "fit": "2 cells of Ga₂O₃(0001) on 3 of RuP₂(010), with [1-210] along [100], in 44.2 Å² and 152 atoms; the film is strained by +2.4% and +0.4% in the plane and −0.9% along its normal", "values": {"valence_offset_eV": -3.46, "conduction_offset_eV": 0.12, "work_of_separation_J_per_m2": 0.54, "shortest_distance_across_A": 1.64, "interface_dipole_eV": -1.61, "alignment": "between types I and II, as the two conduction edges are nearly level"}, "standard_errors": {}, "definitions": {"valence_offset_eV": "The film's valence edge less the substrate's.", "conduction_offset_eV": "The film's conduction edge less the substrate's.", "work_of_separation_J_per_m2": "The energy to part the interface into two relaxed slabs, with the film still strained.", "shortest_distance_across_A": "The shortest distance between an atom of the substrate and one of the film.", "interface_dipole_eV": "How far joining raises the film's levels against the substrate's, from where a common vacuum level puts them."}, "search": ["the learned potential PET-MAD, with D3's dispersion, relaxed 32 placings, and has a work of separation of 1.07 J/m² for this one", "RuP₂ ends, before relaxing and in one cell of its face, in P, Ru at 0.7 Å, P at 1.5 Å, P at 2.9 Å", "Ga₂O₃ ends, before relaxing and in one cell of its face, in Ga, O₃ at 0.8 Å, Ga at 1.6 Å, Ga at 2.2 Å"], "other_endings": [], "bonding": "shortest distance across 1.64 Å (O–P, the film's atom first); contacts within 1.17 times their covalent radii and 0.7 Å of both atoms' shortest: O–P 4.5 per nm² at 1.64–1.72 Å, Ga–P 2.3 per nm² at 2.24 Å, Ga–Ru 4.5 per nm² at 2.46–3.06 Å", "structure": {"cell_A": [[0.0, 5.105, 0.0], [-8.667, 0.0, 0.0], [0.0, 0.0, 53.76]], "symbols": "P Ru P P Ru P P Ru P P Ru P P Ru P P Ru P P Ru P P Ru P P Ru P P Ru P P Ru P P Ru P P Ru P P Ru P P Ru P P Ru P P Ru P P Ru P P Ru P P Ru P P Ru P P Ru P P Ru P P Ru P Ga O O O Ga Ga O O O Ga Ga O O O Ga Ga O O O Ga Ga O O O Ga Ga O O O Ga Ga O O O Ga Ga O O O Ga Ga O O O Ga Ga O O O Ga Ga O O O Ga Ga O O O Ga Ga O O O Ga Ga O O O Ga Ga O O O Ga Ga O O O Ga", "substrate_atoms": 72, "positions_from_the_learned_potential_A": [[-5.78, 4.3, 6.84], [-4.34, 2.59, 7.64], [-5.78, 0.86, 8.29], [-4.33, 3.39, 9.73], [-5.78, 0.0, 10.5], [-4.33, 1.72, 11.22], [-5.78, 4.28, 12.68], [-4.33, 2.55, 13.43], [-5.78, 0.83, 14.17], [-4.33, 3.38, 15.63], [-5.78, 0.0, 16.37], [-4.33, 1.72, 17.12], [-5.78, 4.28, 18.58], [-4.33, 2.55, 19.32], [-5.78, 0.83, 20.06], [-4.33, 3.38, 21.52], [-5.78, 0.0, 22.27], [-4.33, 1.72, 23.01], [-5.78, 4.27, 24.46], [-4.34, 2.56, 25.18], [-5.8, 0.83, 25.93], [-4.32, 3.49, 27.32], [-5.8, 0.06, 28.05], [-4.39, 1.76, 28.58], [-2.89, 4.3, 6.84], [-1.45, 2.59, 7.64], [-2.89, 0.86, 8.29], [-1.44, 3.39, 9.73], [-2.89, 0.0, 10.5], [-1.44, 1.72, 11.22], [-2.89, 4.28, 12.68], [-1.44, 2.55, 13.43], [-2.89, 0.83, 14.17], [-1.44, 3.38, 15.63], [-2.89, 0.0, 16.37], [-1.44, 1.72, 17.12], [-2.89, 4.28, 18.58], [-1.44, 2.55, 19.32], [-2.89, 0.83, 20.06], [-1.44, 3.38, 21.52], [-2.89, 0.0, 22.27], [-1.44, 1.72, 23.01], [-2.88, 4.27, 24.47], [-1.44, 2.54, 25.23], [-2.87, 0.83, 25.95], [-1.44, 3.42, 27.47], [-2.89, 0.06, 28.07], [-1.44, 1.71, 28.86], [-0.0, 4.3, 6.84], [-7.22, 2.59, 7.64], [-8.67, 0.86, 8.29], [-7.22, 3.39, 9.73], [-8.67, 0.0, 10.5], [-7.22, 1.72, 11.22], [0.0, 4.28, 12.68], [-7.22, 2.55, 13.43], [0.0, 0.83, 14.17], [-7.22, 3.38, 15.63], [0.0, 0.0, 16.37], [-7.22, 1.72, 17.12], [0.0, 4.28, 18.58], [-7.22, 2.55, 19.32], [0.0, 0.83, 20.06], [-7.22, 3.38, 21.52], [0.0, 0.0, 22.27], [-7.22, 1.72, 23.01], [-0.0, 4.28, 24.47], [-7.23, 2.55, 25.2], [-0.0, 0.83, 25.94], [-7.24, 3.42, 27.37], [-8.63, 0.05, 28.14], [-7.23, 1.75, 28.8], [-3.39, 1.07, 46.92], [-3.32, 2.85, 46.82], [-1.9, 0.1, 46.82], [-4.94, 0.21, 46.82], [-4.83, 3.61, 45.96], [-1.94, 3.61, 45.6], [-3.49, 4.38, 44.6], [-4.83, 2.02, 44.61], [-6.17, 4.38, 44.61], [-3.39, 1.04, 43.76], [-4.82, 3.6, 43.19], [-4.69, 0.28, 42.38], [-3.38, 2.6, 42.37], [-2.07, 0.28, 42.37], [-1.94, 3.6, 41.57], [-3.37, 1.04, 40.96], [-4.95, 1.81, 40.15], [-1.93, 2.04, 40.16], [-3.25, 4.37, 40.16], [-4.83, 3.59, 39.35], [-1.93, 3.6, 38.75], [-6.14, 2.83, 37.94], [-4.82, 0.04, 37.94], [-3.51, 2.83, 37.94], [-3.39, 1.05, 37.13], [-4.82, 3.59, 36.53], [-2.03, 1.85, 35.68], [-3.4, 4.64, 35.74], [-4.68, 1.86, 35.67], [-2.01, 3.65, 34.96], [-3.35, 1.15, 34.29], [-3.09, 2.89, 33.43], [-1.91, 0.09, 33.56], [-4.88, 0.29, 33.54], [-4.77, 3.77, 32.43], [-1.81, 3.71, 32.05], [-3.32, 4.54, 31.28], [-4.66, 2.14, 31.49], [-6.11, 4.74, 31.22], [-3.43, 1.14, 30.6], [-7.72, 3.62, 46.92], [-7.66, 0.3, 46.82], [-6.23, 2.66, 46.82], [-0.61, 2.76, 46.82], [-0.5, 1.06, 45.96], [-6.27, 1.05, 45.6], [-7.82, 1.83, 44.6], [-0.5, 4.57, 44.61], [-1.83, 1.83, 44.61], [-7.72, 3.59, 43.76], [-0.49, 1.05, 43.19], [-0.36, 2.83, 42.38], [-7.71, 0.04, 42.37], [-6.4, 2.83, 42.37], [-6.28, 1.05, 41.57], [-7.7, 3.59, 40.96], [-0.62, 4.37, 40.15], [-6.27, 4.6, 40.16], [-7.58, 1.82, 40.16], [-0.5, 1.04, 39.35], [-6.26, 1.05, 38.75], [-1.8, 0.28, 37.94], [-0.49, 2.6, 37.94], [-7.84, 0.28, 37.94], [-7.72, 3.6, 37.13], [-0.48, 1.04, 36.53], [-6.4, 4.34, 35.72], [-7.71, 2.04, 35.66], [-0.35, 4.35, 35.63], [-6.24, 0.99, 35.01], [-7.66, 3.57, 34.27], [-7.46, 0.31, 33.55], [-6.25, 2.73, 33.35], [-0.45, 2.76, 33.16], [-0.4, 0.94, 32.89], [-6.08, 1.19, 32.22], [-7.31, 2.35, 30.28], [-0.42, 4.85, 31.45], [-1.76, 2.16, 30.46], [-7.68, 4.29, 30.31]], "relaxed_positions_A": [[-5.78, 4.3, 6.84], [-4.34, 2.59, 7.64], [-5.78, 0.86, 8.29], [-4.33, 3.39, 9.73], [-5.78, 0.0, 10.5], [-4.33, 1.72, 11.22], [-5.78, 4.28, 12.68], [-4.33, 2.55, 13.43], [-5.78, 0.83, 14.17], [-4.33, 3.38, 15.63], [-5.78, 0.0, 16.37], [-4.33, 1.72, 17.12], [-5.78, 4.28, 18.58], [-4.33, 2.55, 19.32], [-5.78, 0.83, 20.06], [-4.33, 3.38, 21.52], [-5.78, 0.0, 22.27], [-4.33, 1.72, 23.01], [-5.77, 4.24, 24.46], [-4.32, 2.55, 25.19], [-5.8, 0.8, 25.95], [-4.29, 3.52, 27.38], [-5.95, 0.04, 28.05], [-4.29, 1.59, 28.46], [-2.89, 4.3, 6.84], [-1.45, 2.59, 7.64], [-2.89, 0.86, 8.29], [-1.44, 3.39, 9.73], [-2.89, 0.0, 10.5], [-1.44, 1.72, 11.22], [-2.89, 4.28, 12.68], [-1.44, 2.55, 13.43], [-2.89, 0.83, 14.17], [-1.44, 3.38, 15.63], [-2.89, 0.0, 16.37], [-1.44, 1.72, 17.12], [-2.89, 4.28, 18.58], [-1.44, 2.55, 19.32], [-2.89, 0.83, 20.06], [-1.44, 3.38, 21.52], [-2.89, 0.0, 22.27], [-1.44, 1.72, 23.01], [-2.87, 4.24, 24.46], [-1.41, 2.52, 25.21], [-2.84, 0.8, 25.94], [-1.33, 3.36, 27.47], [-2.62, 0.01, 28.0], [-1.38, 1.7, 28.89], [-0.0, 4.3, 6.84], [-7.22, 2.59, 7.64], [-8.67, 0.86, 8.29], [-7.22, 3.39, 9.73], [-8.67, 0.0, 10.5], [-7.22, 1.72, 11.22], [0.0, 4.28, 12.68], [-7.22, 2.55, 13.43], [0.0, 0.83, 14.17], [-7.22, 3.38, 15.63], [0.0, 0.0, 16.37], [-7.22, 1.72, 17.12], [0.0, 4.28, 18.58], [-7.22, 2.55, 19.32], [0.0, 0.83, 20.06], [-7.22, 3.38, 21.52], [0.0, 0.0, 22.27], [-7.22, 1.72, 23.01], [0.01, 4.25, 24.46], [-7.23, 2.52, 25.21], [0.01, 0.81, 25.95], [-7.25, 3.38, 27.4], [-8.6, 0.03, 28.19], [-7.24, 1.73, 28.84], [-3.49, 1.18, 46.85], [-3.42, 2.96, 46.75], [-1.99, 0.21, 46.75], [-5.04, 0.32, 46.74], [-4.93, 3.72, 45.89], [-2.03, 3.72, 45.52], [-3.58, 4.49, 44.53], [-4.93, 2.13, 44.54], [-6.26, 4.49, 44.53], [-3.49, 1.15, 43.69], [-4.92, 3.71, 43.12], [-4.79, 0.39, 42.31], [-3.48, 2.71, 42.3], [-2.16, 0.39, 42.3], [-2.04, 3.71, 41.49], [-3.47, 1.15, 40.89], [-5.05, 1.92, 40.08], [-2.03, 2.15, 40.09], [-3.35, 4.48, 40.09], [-4.93, 3.7, 39.28], [-2.02, 3.71, 38.67], [-6.23, 2.94, 37.87], [-4.92, 0.15, 37.87], [-3.61, 2.94, 37.86], [-3.48, 1.16, 37.06], [-4.91, 3.7, 36.46], [-2.14, 1.97, 35.66], [-3.49, 4.74, 35.71], [-4.78, 1.96, 35.64], [-2.1, 3.76, 34.89], [-3.46, 1.26, 34.22], [-3.18, 3.0, 33.41], [-2.01, 0.2, 33.57], [-4.99, 0.41, 33.49], [-4.86, 3.91, 32.37], [-1.91, 3.77, 31.97], [-3.4, 4.67, 31.28], [-4.73, 2.27, 31.48], [-6.2, 4.8, 31.22], [-3.55, 1.25, 30.54], [-7.82, 3.73, 46.85], [-7.75, 0.41, 46.75], [-6.32, 2.77, 46.75], [-0.71, 2.87, 46.74], [-0.6, 1.17, 45.89], [-6.37, 1.16, 45.52], [-7.92, 1.94, 44.53], [-0.59, 4.68, 44.54], [-1.93, 1.94, 44.53], [-7.82, 3.7, 43.69], [-0.58, 1.16, 43.12], [-0.46, 2.94, 42.31], [-7.81, 0.15, 42.3], [-6.5, 2.94, 42.3], [-6.37, 1.16, 41.49], [-7.8, 3.7, 40.89], [-0.71, 4.48, 40.08], [-6.36, 4.71, 40.09], [-7.68, 1.93, 40.09], [-0.59, 1.15, 39.28], [-6.36, 1.16, 38.67], [-1.9, 0.39, 37.87], [-0.59, 2.71, 37.87], [-7.94, 0.39, 37.86], [-7.82, 3.71, 37.06], [-0.58, 1.15, 36.46], [-6.49, 4.46, 35.67], [-7.8, 2.15, 35.63], [-0.45, 4.45, 35.61], [-6.33, 1.12, 34.87], [-7.76, 3.68, 34.22], [-7.58, 0.4, 33.52], [-6.36, 2.78, 33.34], [-0.57, 2.85, 33.18], [-0.52, 1.04, 32.87], [-6.22, 1.35, 32.05], [-7.31, 2.3, 30.38], [-0.52, 4.92, 31.47], [-1.81, 2.21, 30.47], [-7.79, 4.28, 30.34]], "largest_force_eV_per_A": 0.069}, "notes_on_the_results": {"warnings": ["The joined cell has next to no gap in r²SCAN, so the offsets depend on how the states there are filled."]}, "run_times": ["structure search with the learned potential PET-MAD and D3 (152 atoms): 310 s on 16 vCPUs (AMD EPYC).", "r²SCAN+rVV10 potentials and edges of a bulk crystal in our DFT code, 2 runs (6 to 10 atoms): 5 to 6 s each on 16 vCPUs (AMD EPYC).", "HSE06 band edges of a bulk crystal in our DFT code, 2 runs (6 to 10 atoms): 5 to 7 s each on 16 vCPUs (AMD EPYC).", "r²SCAN+rVV10 relaxation of a slab in our DFT code, 3 runs (72 to 152 atoms): 39 to 502 s each on 16 vCPUs (AMD EPYC).", "r²SCAN+rVV10 single point of a slab in our DFT code, 3 runs (72 to 152 atoms): 31 to 245 s each on 16 vCPUs (AMD EPYC, Intel Xeon)."]}